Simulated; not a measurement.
{"formula": "V3Sb2S6", "space_group": "P6_3/mcm", "property": "Bader charges", "method": {"name": "r²SCAN, with Bader's analysis of the density", "program": "our DFT code", "known_error": "In our tests on over 100 crystals, our DFT code's and VASP's mean charges of an element differed by 0.01 e in the median, and by about 0.3 e at most, in perchlorates, where our DFT code's match a calculation with all the electrons."}, "notes": ["A Bader charge is not an oxidation state: in a salt it's usually smaller, and in an alloy it also counts how the atoms share the space.", "Our own script averages the atoms' charges, and gives any maximum of the density on a bond between two like atoms of a non-metal or metalloid to those atoms.", "Electrons between the atoms, as in an electride, count as an atom's unless the density has a maximum there.", "The values leave out spin–orbit coupling.", "The remaining notes are on the crystal's structure and ground state.", "Without a U, r²SCAN can turn an insulating sulfide or selenide with moments into a metal, as r²SCAN did GaV₄S₈ in our tests, though most such metals had no gap in HSE06 either."], "caution": "The crystal's structure or ground state is in some doubt; see the notes after the results.", "values": {"mean_charges_e": {"V": 1.45, "Sb": 0.5, "S": -0.89}, "mean_basin_volumes_Å3": {"Sb": 32.4, "V": 9.1, "S": 21.7}}, "structure": {"cell": {"a": 5.562, "c": 16.601}, "sites": [["Sb", "4d", "1/3", "2/3", 0], ["V", "6g", 0.3216, 0, 0.25], ["S", "4e", 0, 0, 0.1594], ["S", "8h", "1/3", "2/3", 0.1648]], "relaxed_in": "r²SCAN", "starting_structure": "a guess, made by putting other elements into a known structure and scaling its cell"}, "ground_state": {"method": "r²SCAN", "program": "our DFT code", "energy_above_hull_meV_per_atom": 72, "magnetic_order": "antiferromagnetic"}, "notes_on_the_results": {"notes": ["The remaining notes are on the crystal's structure and ground state.", "DFT often gives a metal weak moments that the real one lacks, so this one's may not be real.", "In its magnetic order, a distortion shifts atoms by up to 0.03 Å, which is averaged out in the structure that is given."]}, "run_times": {"this_property": ["Our DFT code, r²SCAN single point with Bader charges (44 atoms, 150 k-points, spin-polarised): 6.0 min on 16 vCPUs (AMD EPYC)."]}}